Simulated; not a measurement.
{"subject": "Diffusion of Ti in place of Si, with one Si vacancy, along the Σ11 (113)[1-10] symmetric tilt boundary of NiSi2 (fluorite)", "series": ["Vacancies, alone or with a guest, diffusing along the Σ11 (113)[1-10] symmetric tilt boundary of NiSi2 (fluorite), in which the moving element changes", "Diffusion of Ti in place of Si, with one Si vacancy, along grain boundaries of NiSi2 (fluorite), in which the boundary changes"], "method": "Plane-wave PAW r²SCAN, at a cutoff of 480 eV, with no spin–orbit coupling, zero-point energy, tunnelling or entropy. The periodic cell has 126 sites and one defect, 8.5 Å from its images. Its size is fixed, as are the atoms at its second boundary, 11.7 Å away. The perfect crystal's cell has 96 sites, and meshes that are about as dense. A learned potential proposed the defect's forms and the hops between them, some of several atoms at once, within about 4.5 Å of the boundary. An optimiser of ours then relaxed on r²SCAN's forces the forms that might be lowest, and the forms and saddles of the lowest routes, aiming at 0.03 eV/Å, on 5 k-points and with a Gaussian smearing of 0.25 eV. Those runs had no spin. It passed by those of the host's hops that the potential, corrected by the case's DFT results, put about 0.3 eV or more under their route's top. Hops in which atoms pass from site to site in a ring round the cell, or that take an antisite about half its width from the rest of the defect, were left out. Each relaxed hop was traced from end to end, in steps that move no atom by more than about 1 Å, so a short one may have no points but its ends and its top. No frequencies were calculated. Each energy is a single point on 35 k-points, with a search for lower electronic states, extrapolated from a smearing of 0.15 eV. There the program solves a few k-points and interpolates to the rest, and the search's trials take a coarser mesh. The other methods are such single points on r²SCAN's deciding structures, on 35 k-points, scaled to their own volume of NiSi2: PBEsol (360 eV, lengths × 1.0007) and RPBE (360 eV, lengths × 1.0174). Lengths, charges and moments are r²SCAN's. A route is a chain of hops that carries Ti on without end, at least partly along the named direction, and its migration barrier is its highest point over that defect's lowest form. A guest and its vacancy or extra atom travel together, within about half the cell's width, so routes on which they part are left out. Of the host's atoms only Si was sent from site to site, so forms and routes with antisites weren't sought, though any that turned up count. They could raise or lower the barrier. Each migration barrier counts from the lowest state in its own cell, so where the boundary binds the mover it can have a higher one than the crystal and still carry more.", "known_errors": "In random cases without a gap, a second search, twice as hard and on another potential, changed the easiest direction's value by 0.03 eV on average (2% of the mean value), and by over 0.1 eV in 4 of 32, and the other direction's by 0.02 eV on average (1% of the mean value), and by over 0.1 eV in 3 of 32. In tests, mostly of metals' grain boundaries, a new search in a cell of about twice the area changed the easiest direction's value by 0.15 eV on average (8% of the mean value), and by over 0.1 eV in 7 of 12, and the other direction's by 0.13 eV on average (6% of the mean value), and by over 0.1 eV in 3 of 11. One ordered boundary or interface at 0 K isn't a real one, which is more disordered and has many routes. ", "lab_check": "Too few measurements could be compared to pass or fail our migration barriers in conducting compounds. The mean error of r²SCAN was 1.56 eV for 3 loosely measured activation energies of guests in films of TiN (205% of their size, with all of ours too high). Such measurements disagree widely, and a film may have open gaps between its grains.", "clean_boundary": {"method": "r²SCAN", "crystal": "fluorite", "sigma": 11, "disorientation_deg": 50.48, "energy_J_m2": 0.734, "excess_volume_A": 0.31, "work_of_separation_J_m2": 2.15, "roomiest_hole_radius_A": 2.31, "roomiest_hole_radius_in_the_bulk_A": 2.33, "repeat_in_coincidence_cells": 1, "found_by": "A search of 2,707 trials on interatomic potentials, ranked by the learned PET-MAD, varied the grains' slide, the boundary's number of atoms and its repeat, at the crystal's composition. r²SCAN relaxed the lowest candidates, and this is the lowest of those that ended soundly, or the simplest that ties with it.", "parted_faces": "That work of separation is to the faces that its cut leaves. "}, "in_the_perfect_crystal": [{"defect": "Ti in place of Si, with one Si vacancy", "searched": {"PET-MAD": {"starts": 109, "forms": 13, "paths": 45}, "r²SCAN": {"forms": 6, "paths": 2}}, "forms": [{"form": "A", "Ti": {"neighbours_A": {"Si": [2.44, 2.44, 2.44, 2.44, 2.45, 2.45], "Ni": [2.77, 2.77, 2.77, 2.77, 2.77, 2.77]}, "next_atom_beyond_those_A": 4.38, "Voronoi_volume_A3": 13.5, "from_the_nearest_Si_site_A": 2.33, "Bader_charge_e": 1.26}, "emptiest_Si_site_before_it_was_emptied": {"neighbours_A": {"Ni": [2.33, 2.33, 2.33, 2.33], "Si": [2.69, 2.69, 2.69, 2.69, 2.69, 2.69]}, "next_atom_beyond_those_A": 3.81, "Voronoi_volume_A3": 14.0}, "nearest_atom_to_that_site_now_A": 2.33, "Ti_to_that_A": 2.33, "over_the_lowest_form_eV": {"r²SCAN": 0.0}}, {"form": "B", "Ti": {"neighbours_A": {"Ni": [2.36, 2.41, 2.41, 2.43], "Si": [2.68, 2.68, 2.7, 2.7, 2.72, 2.72]}, "next_atom_beyond_those_A": 3.81, "Voronoi_volume_A3": 14.6, "from_the_nearest_Si_site_A": 0.04, "Bader_charge_e": 1.43}, "emptiest_Si_site_before_it_was_emptied": {"neighbours_A": {"Ni": [2.33, 2.33, 2.33, 2.33], "Si": [2.69, 2.69, 2.69, 2.69, 2.69, 2.69]}, "next_atom_beyond_those_A": 3.81, "Voronoi_volume_A3": 14.0}, "nearest_atom_to_that_site_now_A": 2.42, "Ti_to_that_A": 3.77, "over_the_lowest_form_eV": {"r²SCAN": 0.07}}, {"form": "C", "Ti": {"neighbours_A": {"Ni": [2.37, 2.37, 2.48, 2.48], "Si": [2.71, 2.71, 2.71, 2.71, 2.86]}, "next_atom_beyond_those_A": 3.59, "Voronoi_volume_A3": 16.4, "from_the_nearest_Si_site_A": 0.21, "Bader_charge_e": 1.44}, "emptiest_Si_site_before_it_was_emptied": {"neighbours_A": {"Ni": [2.33, 2.33, 2.33, 2.33], "Si": [2.69, 2.69, 2.69, 2.69, 2.69, 2.69]}, "next_atom_beyond_those_A": 3.81, "Voronoi_volume_A3": 14.0}, "nearest_atom_to_that_site_now_A": 2.42, "Ti_to_that_A": 2.49, "over_the_lowest_form_eV": {"r²SCAN": 0.38}}], "main_hops": [{"hop": 1, "between_forms": ["C", "C"], "atoms_that_move_A": [["Ti", 2.28]], "Ti_at_the_top": {"neighbours_A": {"Ni": [2.3, 2.3]}, "next_atom_beyond_those_A": 2.94, "Voronoi_volume_A3": 18.0, "Bader_charge_e": 1.39, "moment_muB": 0.87}, "top_over_its_two_ends_eV": {"r²SCAN": [0.48, 0.48]}, "top_over_the_lowest_form_eV": {"r²SCAN": 0.86}}, {"hop": 2, "between_forms": ["B", "C"], "atoms_that_move_A": [["Si", 2.49]], "Si_at_the_top": {"neighbours_A": {"Ni": [2.18, 2.2]}, "next_atom_beyond_those_A": 2.62, "Voronoi_volume_A3": 17.2, "Bader_charge_e": 0.35}, "top_over_its_two_ends_eV": {"r²SCAN": [1.37, 1.05]}, "top_over_the_lowest_form_eV": {"r²SCAN": 1.43}}], "lowest_route_in_any_direction": {"hops_in_a_repeat": 10, "repeat_A": 5.38, "highest_hop": 2, "migration_barrier_eV": {"r²SCAN": 1.43, "PBEsol": 1.31, "RPBE": 1.37}}}], "at_the_boundary": [{"defect": "Ti in place of Si, with one Si vacancy", "searched": {"PET-MAD": {"starts": 538, "forms": 256, "paths": 762}, "r²SCAN": {"forms": 30, "paths": 15, "further_tops_looked_at": 56}}, "forms": [{"form": "A", "Ti": {"height_A": 0.0, "neighbours_A": {"Ni": [2.46, 2.65, 2.65, 2.79, 2.79], "Si": [2.77, 2.81, 2.81, 2.88, 2.92, 2.92, 3.21, 3.21]}, "next_atom_beyond_those_A": 3.96, "Voronoi_volume_A3": 17.4, "from_the_nearest_Si_site_A": 0.51, "Bader_charge_e": 1.49}, "emptiest_Si_site_before_it_was_emptied": {"height_A": 0.0, "neighbours_A": {"Ni": [2.37, 2.37, 2.4], "Si": [2.4, 2.45, 2.66, 2.66]}, "next_atom_beyond_those_A": 3.23, "Voronoi_volume_A3": 14.8}, "nearest_atom_to_that_site_now_A": 1.6, "Ti_to_that_A": 4.31, "host_atoms_well_off_their_sites": 3, "over_the_lowest_form_eV": {"r²SCAN": 0.0}}, {"form": "B", "Ti": {"height_A": 0.15, "neighbours_A": {"Si": [2.43, 2.49, 2.69, 2.72, 2.88], "Ni": [2.46, 2.72, 2.77, 2.78, 2.95]}, "next_atom_beyond_those_A": 3.09, "Voronoi_volume_A3": 16.0, "from_the_nearest_Si_site_A": 0.73, "Bader_charge_e": 1.41}, "emptiest_Si_site_before_it_was_emptied": {"height_A": 1.33, "neighbours_A": {"Ni": [2.34, 2.35, 2.38, 2.41], "Si": [2.6, 2.66, 2.66, 2.74, 2.76]}, "next_atom_beyond_those_A": 3.23, "Voronoi_volume_A3": 14.8}, "nearest_atom_to_that_site_now_A": 2.41, "Ti_to_that_A": 2.54, "host_atoms_well_off_their_sites": 1, "over_the_lowest_form_eV": {"r²SCAN": 1.4}}, {"form": "C", "Ti": {"height_A": 2.11, "neighbours_A": {"Ni": [2.4, 2.41, 2.42, 2.43], "Si": [2.58, 2.65, 2.71, 2.72, 2.72, 2.73]}, "next_atom_beyond_those_A": 3.75, "Voronoi_volume_A3": 14.5, "from_the_nearest_Si_site_A": 0.08, "Bader_charge_e": 1.44}, "emptiest_Si_site_before_it_was_emptied": {"height_A": 0.0, "neighbours_A": {"Ni": [2.37, 2.37, 2.4], "Si": [2.4, 2.45, 2.66, 2.66]}, "next_atom_beyond_those_A": 3.23, "Voronoi_volume_A3": 14.8}, "nearest_atom_to_that_site_now_A": 1.62, "Ti_to_that_A": 4.17, "host_atoms_well_off_their_sites": 3, "over_the_lowest_form_eV": {"r²SCAN": 1.55}}, {"form": "D", "Ti": {"height_A": 1.25, "neighbours_A": {"Ni": [2.41, 2.47, 2.51, 2.51], "Si": [2.56, 2.64, 2.7, 2.78, 2.79]}, "next_atom_beyond_those_A": 3.48, "Voronoi_volume_A3": 16.4, "from_the_nearest_Si_site_A": 0.16, "Bader_charge_e": 1.44}, "emptiest_Si_site_before_it_was_emptied": {"height_A": 0.0, "neighbours_A": {"Ni": [2.37, 2.37, 2.4], "Si": [2.4, 2.45, 2.66, 2.66]}, "next_atom_beyond_those_A": 3.23, "Voronoi_volume_A3": 14.8}, "nearest_atom_to_that_site_now_A": 1.7, "Ti_to_that_A": 3.11, "host_atoms_well_off_their_sites": 1, "over_the_lowest_form_eV": {"r²SCAN": 1.75}}, {"form": "E", "Ti": {"height_A": 0.63, "neighbours_A": {"Si": [2.46, 2.56, 2.62, 2.66, 2.66, 2.82, 3.12], "Ni": [2.65, 2.71, 2.79, 2.8, 3.02]}, "next_atom_beyond_those_A": 3.4, "Voronoi_volume_A3": 15.3, "from_the_nearest_Si_site_A": 1.46, "Bader_charge_e": 1.35}, "emptiest_Si_site_before_it_was_emptied": {"height_A": 2.09, "neighbours_A": {"Ni": [2.33, 2.34, 2.36, 2.38], "Si": [2.54, 2.6, 2.71, 2.74, 2.76, 2.85]}, "next_atom_beyond_those_A": 3.77, "Voronoi_volume_A3": 14.1}, "nearest_atom_to_that_site_now_A": 2.36, "Ti_to_that_A": 2.44, "host_atoms_well_off_their_sites": 3, "over_the_lowest_form_eV": {"r²SCAN": 2.09}}], "main_hops": [{"hop": 1, "between_forms": ["one that isn't listed", "one that isn't listed"], "atoms_that_move_A": [["Si", 1.99]], "Si_at_the_top": {"height_A": 1.57, "neighbours_A": {"Ni": [2.24, 2.25, 2.45], "Si": [2.4, 2.58]}, "next_atom_beyond_those_A": 3.11, "Voronoi_volume_A3": 17.0, "Bader_charge_e": 0.39}, "top_over_the_lowest_form_eV": {"r²SCAN": 2.11}}, {"hop": 2, "between_forms": ["one that isn't listed", "one that isn't listed"], "atoms_that_move_A": [["Si", 2.19], ["Si", 1.67], ["Si", 1.06]], "Si_at_the_top": {"height_A": 0.01, "neighbours_A": {"Ni": [2.23, 2.23], "Si": [2.41, 2.65]}, "next_atom_beyond_those_A": 2.91, "Voronoi_volume_A3": 17.2, "Bader_charge_e": 0.39}, "top_over_the_lowest_form_eV": {"r²SCAN": 2.15}}, {"hop": 3, "between_forms": ["D", "B"], "atoms_that_move_A": [["Ti", 2.41]], "Ti_at_the_top": {"height_A": 1.11, "neighbours_A": {"Ni": [2.36, 2.43, 2.95], "Si": [2.58, 2.69, 2.76, 2.91, 2.91, 2.92]}, "next_atom_beyond_those_A": 3.04, "Voronoi_volume_A3": 17.2, "Bader_charge_e": 1.42, "moment_muB": 0.42}, "top_over_its_two_ends_eV": {"r²SCAN": [0.42, 0.77]}, "top_over_the_lowest_form_eV": {"r²SCAN": 2.17}}, {"hop": 4, "between_forms": ["one that isn't listed", "one that isn't listed"], "atoms_that_move_A": [["Ti", 2.42]], "Ti_at_the_top": {"height_A": 1.09, "neighbours_A": {"Ni": [2.36, 2.43], "Si": [2.59, 2.69, 2.78, 2.86, 2.89, 2.93]}, "next_atom_beyond_those_A": 3.01, "Voronoi_volume_A3": 17.1, "Bader_charge_e": 1.44}, "top_over_the_lowest_form_eV": {"r²SCAN": 2.18}}, {"hop": 5, "between_forms": ["E", "C"], "atoms_that_move_A": [["Ti", 2.47]], "Ti_at_the_top": {"height_A": 1.52, "neighbours_A": {"Ni": [2.36, 2.37, 2.42], "Si": [2.42, 2.5, 2.51]}, "next_atom_beyond_those_A": 2.92, "Voronoi_volume_A3": 16.1, "Bader_charge_e": 1.35}, "top_over_its_two_ends_eV": {"r²SCAN": [1.18, 1.72]}, "top_over_the_lowest_form_eV": {"r²SCAN": 3.27}}], "lowest_route_along_[1-10]": {"hops_in_a_repeat": 16, "repeat_A": {"[1-10]": 3.81, "[33-2]": 0.0}, "highest_hop": 4, "migration_barrier_eV": {"r²SCAN": 2.18, "PBEsol": 1.95, "RPBE": 1.81}}, "lowest_route_along_[33-2]": {"hops_in_a_repeat": 16, "repeat_A": {"[1-10]": 1.9, "[33-2]": 6.32}, "highest_hop": 5, "migration_barrier_eV": {"r²SCAN": 3.27, "PBEsol": 2.95, "RPBE": 2.72}}}], "result": {"in the perfect crystal": {"migration_barrier_eV": {"r²SCAN": 1.43, "PBEsol": 1.31, "RPBE": 1.37}}, "along [1-10]": {"migration_barrier_eV": {"r²SCAN": 2.18, "PBEsol": 1.95, "RPBE": 1.81}}, "along [33-2]": {"migration_barrier_eV": {"r²SCAN": 3.27, "PBEsol": 2.95, "RPBE": 2.72}}, "segregation_energy_eV_negative_if_bound": {"r²SCAN": -1.56, "PBEsol": -1.52, "RPBE": -1.4}, "easiest_top_over_the_lowest_state_in_the_perfect_crystal_eV": {"r²SCAN": 0.62, "PBEsol": 0.42, "RPBE": 0.4}, "easiest_direction_less_the_perfect_crystal_eV": {"r²SCAN": 0.74, "PBEsol": 0.64, "RPBE": 0.44}, "agreement": "The methods agree on the sign. In r²SCAN, PBEsol and RPBE the migration barrier is higher along the boundary. They span 0.30 eV, or 41% of the largest.", "with_the_segregation_energy_counted": {"about": "That difference plus the segregation energy is the change in the activation energy of the flux that this defect carries, while it's dilute and in equilibrium with the perfect crystal. A strongly bound one soon fills its sites, and then gains less. Another defect may carry more.", "easiest_direction_less_the_perfect_crystal_eV": {"r²SCAN": -0.82, "PBEsol": -0.89, "RPBE": -0.96}, "agreement": "The methods agree on the sign. In r²SCAN, PBEsol and RPBE that flux has a lower activation energy along the boundary. They span 0.14 eV, or 15% of the largest."}, "log10_rates": {"about": "The common logarithm of (kT/h) exp(−E/kT), per second, with that migration barrier as E. The prefactor is assumed, and entropies and correlation are left out, so it may be off by a few powers of ten. It's for a defect that is already there.", "at_100_C": {"easiest direction": {"r²SCAN": -16.6, "PBEsol": -13.4, "RPBE": -11.6, "spread": 5.0}, "perfect crystal": {"r²SCAN": -6.4, "PBEsol": -4.8, "RPBE": -5.6, "spread": 1.6}}, "at_400_C": {"easiest direction": {"r²SCAN": -3.2, "PBEsol": -1.5, "RPBE": -0.4, "spread": 2.8}, "perfect crystal": {"r²SCAN": 2.4, "PBEsol": 3.3, "RPBE": 2.9, "spread": 0.9}}}}, "structures": {"of": "Ti in place of Si, with one Si vacancy, at the boundary, relaxed in r²SCAN", "cell_A": [[5.7128, -6.3158, 0.0], [5.7128, 6.3158, 0.0], [0.0, 0.0, 23.3645]], "boundary_at_z_A": 11.68, "symbols": "Ni Ni Ni Ni Ni Ni Ni Ni Ni Si Si Si Si Si Si Si Si Si Si Si Si Ni Ni Ni Ni Ni Ni Ni Ni Ni Ni Ni Ni Ni Ni Ni Ni Ni Ni Ni Ni Ni Ni Ni Ni Ni Ni Ni Ni Ni Ni Ni Ni Ni Si Si Si Si Si Si Si Si Si Si Si Si Si Si Si Si Si Si Si Si Si Si Si Si Si Si Si Si Si Si Si Si Si Si Si Si Si Si Si Si Si Si Si Si Si Si Si Si Si Si Si Si Si Si Si Si Si Si Si Si Si Si Si Si Si Si Si Si Si Si Ti", "lowest_form_A": [[1.74, 0.5, 0.0], [1.96, 3.96, 1.94], [1.96, 3.96, 21.42], [5.55, 0.5, 0.0], [5.77, 3.96, 1.94], [5.77, 3.96, 21.42], [9.36, 0.5, 0.0], [9.58, 3.96, 1.94], [9.58, 3.96, 21.42], [1.29, 2.95, 0.0], [3.23, 4.45, 0.0], [5.58, 6.23, 1.33], [5.58, 6.23, 22.03], [5.1, 2.95, 0.0], [7.04, 4.45, 0.0], [9.38, 6.23, 1.33], [9.38, 6.23, 22.03], [8.91, 2.95, 0.0], [10.85, 4.45, 0.0], [13.19, 6.23, 1.33], [13.19, 6.23, 22.03], [3.79, 1.08, 3.36], [3.81, 4.59, 5.15], [1.89, 1.71, 6.56], [1.9, 5.2, 8.36], [3.81, 2.31, 9.8], [3.72, 5.7, 11.68], [3.8, 2.31, 13.57], [1.9, 5.2, 15.01], [1.89, 1.71, 16.8], [3.8, 4.59, 18.21], [3.79, 1.08, 20.0], [7.6, 1.08, 3.36], [7.62, 4.59, 5.16], [5.7, 1.72, 6.56], [5.7, 5.22, 8.36], [7.7, 2.34, 9.7], [7.52, 5.59, 11.68], [7.69, 2.33, 13.67], [5.7, 5.22, 15.0], [5.7, 1.72, 16.81], [7.61, 4.59, 18.2], [7.6, 1.08, 20.0], [11.41, 1.08, 3.36], [11.43, 4.59, 5.16], [9.52, 1.71, 6.57], [9.52, 5.24, 8.34], [11.37, 2.36, 9.78], [11.43, 5.87, 11.68], [11.36, 2.36, 13.59], [9.52, 5.23, 15.03], [9.52, 1.71, 16.79], [11.43, 4.59, 18.21], [11.4, 1.08, 20.0], [1.86, 1.62, 2.1], [3.84, 3.44, 3.07], [1.9, 5.12, 3.87], [1.89, 0.53, 4.59], [3.79, 2.28, 5.37], [1.9, 4.02, 6.36], [3.8, 5.76, 7.14], [3.8, 1.18, 7.85], [1.89, 2.85, 8.68], [3.8, 4.65, 9.63], [3.02, 3.38, 11.68], [-0.03, 0.09, 12.94], [3.8, 4.65, 13.73], [1.89, 2.86, 14.69], [3.79, 1.18, 15.52], [3.8, 5.76, 16.22], [1.9, 4.01, 17.01], [3.79, 2.28, 17.99], [1.89, 0.53, 18.78], [1.9, 5.12, 19.49], [3.84, 3.43, 20.29], [1.86, 1.62, 21.27], [5.68, 1.62, 2.1], [7.64, 3.44, 3.08], [5.71, 5.12, 3.88], [5.7, 0.53, 4.59], [7.61, 2.28, 5.38], [5.71, 4.03, 6.36], [7.6, 5.77, 7.14], [7.61, 1.16, 7.81], [5.72, 2.86, 8.68], [7.61, 4.64, 9.59], [3.7, 0.03, 10.42], [5.15, 1.87, 11.68], [7.18, 3.22, 11.68], [3.7, 0.03, 12.95], [7.61, 4.64, 13.77], [5.71, 2.86, 14.69], [7.6, 1.15, 15.55], [7.6, 5.77, 16.22], [5.7, 4.02, 17.01], [7.61, 2.28, 17.99], [5.7, 0.53, 18.78], [5.71, 5.12, 19.49], [7.64, 3.44, 20.29], [5.67, 1.62, 21.27], [9.48, 1.62, 2.1], [11.45, 3.44, 3.07], [9.52, 5.13, 3.88], [9.51, 0.53, 4.59], [11.42, 2.28, 5.38], [9.53, 4.02, 6.34], [11.43, 5.78, 7.14], [11.43, 1.18, 7.86], [9.54, 2.91, 8.66], [11.4, 4.71, 9.64], [7.61, 0.15, 10.39], [11.4, 0.09, 10.43], [12.02, 3.4, 11.68], [7.61, 0.15, 12.98], [11.4, 4.71, 13.73], [9.54, 2.91, 14.71], [11.42, 1.18, 15.51], [11.43, 5.78, 16.23], [9.52, 4.02, 17.02], [11.42, 2.28, 17.99], [9.51, 0.53, 18.77], [9.52, 5.13, 19.49], [11.45, 3.43, 20.29], [9.48, 1.62, 21.27], [-1.83, 1.84, 11.68]], "top_of_the_easiest_route_A": [[1.74, 0.5, 0.0], [1.96, 3.96, 1.94], [1.96, 3.96, 21.42], [5.55, 0.5, 0.0], [5.77, 3.96, 1.94], [5.77, 3.96, 21.42], [9.36, 0.5, 0.0], [9.58, 3.96, 1.94], [9.58, 3.96, 21.42], [1.29, 2.95, 0.0], [3.23, 4.45, 0.0], [5.58, 6.23, 1.33], [5.58, 6.23, 22.03], [5.1, 2.95, 0.0], [7.04, 4.45, 0.0], [9.38, 6.23, 1.33], [9.38, 6.23, 22.03], [8.91, 2.95, 0.0], [10.85, 4.45, 0.0], [13.19, 6.23, 1.33], [13.19, 6.23, 22.03], [3.82, 1.09, 3.36], [3.86, 4.62, 5.14], [1.99, 1.76, 6.59], [1.98, 5.24, 8.31], [4.11, 2.32, 9.83], [3.52, 5.43, 11.83], [3.8, 2.23, 13.73], [1.78, 5.16, 15.05], [1.8, 1.67, 16.78], [3.76, 4.56, 18.21], [3.75, 1.07, 20.0], [7.63, 1.1, 3.35], [7.64, 4.63, 5.16], [5.77, 1.76, 6.55], [5.74, 5.3, 8.4], [7.81, 2.29, 9.69], [7.61, 5.82, 11.68], [7.36, 2.33, 13.48], [5.62, 5.2, 15.01], [5.65, 1.68, 16.82], [7.57, 4.57, 18.21], [7.58, 1.06, 20.01], [11.46, 1.1, 3.37], [11.47, 4.63, 5.13], [9.6, 1.76, 6.52], [9.55, 5.25, 8.32], [11.63, 2.64, 9.69], [11.31, 5.82, 11.7], [11.33, 2.26, 13.46], [9.43, 5.11, 15.0], [9.42, 1.67, 16.74], [11.36, 4.55, 18.23], [11.36, 1.07, 19.99], [1.89, 1.63, 2.09], [3.85, 3.44, 3.07], [1.94, 5.15, 3.86], [1.94, 0.56, 4.61], [3.87, 2.31, 5.36], [1.96, 4.06, 6.33], [3.88, 5.82, 7.13], [3.9, 1.2, 7.87], [2.15, 2.94, 8.67], [3.89, 4.65, 9.67], [3.24, 3.16, 11.74], [-0.16, -0.1, 12.88], [3.68, 4.52, 13.87], [1.78, 2.8, 14.67], [3.73, 1.06, 15.6], [3.71, 5.73, 16.22], [1.83, 3.97, 17.03], [3.72, 2.26, 17.99], [1.84, 0.51, 18.77], [1.86, 5.11, 19.49], [3.82, 3.42, 20.29], [1.83, 1.62, 21.26], [5.7, 1.63, 2.09], [7.65, 3.46, 3.08], [5.74, 5.14, 3.86], [5.74, 0.56, 4.58], [7.67, 2.31, 5.36], [5.75, 4.08, 6.38], [7.64, 5.82, 7.16], [7.7, 1.18, 7.77], [5.9, 2.95, 8.66], [7.63, 4.68, 9.63], [3.75, 0.11, 10.37], [5.4, 1.79, 12.05], [8.24, 3.36, 11.64], [3.7, 0.05, 13.02], [7.49, 4.66, 13.7], [5.64, 2.88, 14.78], [7.5, 1.14, 15.45], [7.53, 5.73, 16.22], [5.66, 4.0, 17.04], [7.55, 2.25, 17.99], [5.67, 0.5, 18.79], [5.66, 5.11, 19.49], [7.63, 3.42, 20.29], [5.65, 1.62, 21.26], [9.52, 1.63, 2.1], [11.47, 3.45, 3.07], [9.54, 5.14, 3.87], [9.55, 0.56, 4.57], [11.5, 2.32, 5.38], [9.57, 4.06, 6.32], [11.48, 5.8, 7.12], [11.51, 1.24, 7.9], [9.65, 2.92, 8.6], [11.48, 4.88, 9.59], [7.65, 0.1, 10.41], [12.75, 1.77, 11.6], [10.67, 3.47, 11.62], [7.5, 0.04, 12.99], [11.34, 4.62, 13.73], [9.38, 2.79, 14.61], [11.32, 1.15, 15.44], [11.32, 5.72, 16.25], [9.46, 3.96, 17.01], [11.33, 2.25, 17.96], [9.46, 0.51, 18.75], [9.47, 5.11, 19.49], [11.44, 3.41, 20.3], [9.46, 1.62, 21.27], [-0.98, 0.81, 10.6]]}, "run_times": ["search for forms and paths on the learned potential PET-MAD, 2 runs (95 to 125 atoms): 24 to 6,019 s each on 16 vCPUs (AMD EPYC, AMD EPYC 9755).", "r²SCAN relaxations of forms, paths and saddles in the DFT code, 19 runs (95 to 125 atoms): 9 to 181 s each on one H100.", "force constants on the learned potential PET-MAD, from which DFT's optimiser starts, 10 runs (95 to 125 atoms): 35 to 242 s each on 8 vCPUs (AMD EPYC, Intel Xeon).", "search for forms and paths on the learned potential PET-MAD, 16 runs (95 to 125 atoms): 3 to 653 s each on 8 vCPUs (AMD EPYC, Intel Xeon).", "r²SCAN single point, with a search for lower electronic states, in the DFT code, 11 runs (95 to 125 atoms): 29 to 67 s each on one H100.", "PBEsol stresses of the perfect crystal, for its lattice, in the DFT code (3 atoms): 6 s on 16 vCPUs (AMD EPYC).", "PBEsol single point, with a search for lower electronic states, in the DFT code, 7 runs (95 to 126 atoms): 212 to 514 s each on 8 vCPUs (AMD EPYC, AMD EPYC 9755).", "RPBE stresses of the perfect crystal, for its lattice, in the DFT code (3 atoms): 6 s on 16 vCPUs (AMD EPYC).", "RPBE single point, with a search for lower electronic states, in the DFT code, 7 runs (95 to 126 atoms): 197 to 679 s each on 8 vCPUs (AMD EPYC, AMD EPYC 9755).", "r²SCAN single point, with a search for lower electronic states, in the DFT code (126 atoms): 26 s on one H200.", "r²SCAN relaxations of forms, paths and saddles in the DFT code, 6 runs (95 atoms): 139 to 330 s each on 8 vCPUs (AMD EPYC 9755, Intel Xeon).", "r²SCAN single point, with a search for lower electronic states, in the DFT code, 5 runs (95 to 96 atoms): 488 to 751 s each on 8 vCPUs (AMD EPYC, AMD EPYC 9755, Intel Xeon).", "PBEsol single point, with a search for lower electronic states, in the DFT code (95 atoms): 22 s on one H100.", "RPBE single point, with a search for lower electronic states, in the DFT code (95 atoms): 25 s on one H100."]}